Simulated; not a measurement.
{"material": "P2₁/m TaS₃(10-2) on P6₃/mmc Al₅C₃N(0001)", "family": "metals on semiconductors and insulators", "design": {"substrate": "Al5C3N", "film": "TaS3", "fit": 1}, "method": "One abrupt interface between two stoichiometric slabs in vacuum, at 0 K, with the film strained to the substrate. Indices are on the axes of each space group's standard setting. Each crystal was relaxed beforehand in r²SCAN+rVV10 in VASP. The learned potential PET-MAD ranked its faces and endings, and with D3 chose the arrangement, and but for magnetic metals and some other magnets set the film's thinning and inner displacements and each slab's far face, which DFT holds as they are. r²SCAN+rVV10 in our DFT code (PAW, 480 eV, dipole correction) relaxed up to 6 Å on each side of the interface, and the same atoms of each slab alone, for up to three pairs of endings. The values are those of the pair with the highest work of separation less the cost of its two cuts, which is the potential's less what the bare slabs gain in DFT. Band edges are those of the unstrained bulk crystals in HSE06, plus any spin–orbit shift from r²SCAN in VASP, lined up by the atoms' potentials in each slab's middle, and followed to the interface along any field there.", "check_against_measurements": {"summary": "The barriers were compared with published measurements on 249 pairs, whatever face was measured and with a pair's two barriers related by its measured gap, and were 0.45 eV off for electrons and 0.53 for holes (root mean square), with the largest misses on wide gaps. Their differences between two substrates under one metal beat predicting none, though for electrons only narrowly without the gaps of over 5 eV, but those between two metals on one substrate didn't: they were 0.44 eV off against 0.38, though 70% of those measured at 0.2 eV or more had the right sign. The works were compared with those of 62 pairs, mostly from liquid drops on ceramics or glass and then raised by 28% (the median by which the solid metals' calculated surface energies exceed their liquids' measured surface tensions), and were 0.76 J/m² too high on average, most of all on nitrides, SiC and diamond, and their differences were worse than predicting none (1.04 against 0.54 J/m²). The dipole is unchecked. Where two metals' barriers were calculated to differ by 0.65 eV or more, the measured difference was typically a third of that, so a ranking of metals is the calculation's, and may not hold in real contacts. The 25 electron barriers that were calculated at 0.6 eV or less, with 1.5 eV or more for holes, were 0.5 eV too low on average. About a fifth of the library was added after this comparison: most of its magnets, ordered alloys and semimetals, every crystal of over 24 atoms, and those with Pr, Nd or a noble gas. Eleven electron barriers with those metals, seven of them Cr's, were then 0.77 eV off, or 0.43 without Cr on BN, which was 2.2 eV too low. Three more were stopped unfinished.", "properties": {"electron barrier": {"bar": "missed, with an error in a change of substrate of 0.63 eV, against a bar of 0.40 and 1.31 for predicting no change", "least_change_taken_as_resolved": "0.65 eV"}, "hole barrier": {"bar": "missed, with an error in a change of substrate of 0.80 eV, against a bar of 0.40 and 1.71 for predicting no change", "least_change_taken_as_resolved": "0.8 eV"}}, "failed": {"a barrier's change between two metals on one substrate": "an error of 0.44 eV, against a bar of 0.40 and 0.38 for predicting no change", "work of separation": "an error in a change of 1.04 J/m², against a bar of 0.45 and 0.54 for predicting no change"}}, "known_limit": "Against measurements of liquid metals on crystals with a gap, this method's works of separation did worse than predicting no change. They are those of ideal, clean faces, and can be many times the measured ones, above all on diamond, SiC and nitrides.", "warnings": ["Nothing tests how far the two crystals would react in time, or whether this interface could be grown. Other faces, endings or oxygen contents can give very different values."], "substrate": {"formula": "Al5C3N", "space_group": "P6_3/mmc", "lattice_lengths_A": [3.322, 3.322, 20.757], "face": "(0001)", "cells_in_the_ending": 1, "outer_planes_before_relaxing": "AlC, Al at 2.2 Å", "on_the_relaxed_bare_face": "each element's outermost atom lies at a depth of 0.0 Å for Al, 0.2 Å for C and 8.4 Å for N", "hse06_gap_eV": 2.3, "r2scan_rvv10_gap_without_spin_orbit_coupling_eV": 1.8, "spin_orbit_coupling_included": false, "bare_ionisation_energy_eV": 4.83, "bare_electron_affinity_eV": 2.53}, "film": {"formula": "TaS3", "space_group": "P2_1/m", "lattice_lengths_A": [9.538, 3.348, 14.719], "face": "(10-2)", "cells_in_the_ending": 1, "outer_planes_before_relaxing": "S, S at 0.7 Å, S₂ at 1.3 Å, Ta₂S₂ at 1.8 Å (the cut goes through a plane of S₂, and leaves it partly filled, with S)", "on_the_relaxed_bare_face": "each element's outermost atom lies at a depth of 0.0 Å for S and 1.5 Å for Ta", "note": "The lattice lengths are the unstrained crystal's, and the bare levels the strained film's.", "bare_work_function_eV": 4.75}, "fit": "1 cell of TaS₃(10-2) on 7 of Al₅C₃N(0001), with [010] along [11-20], in 66.9 Å² and 174 atoms; the film is strained by +3.4% and −4.8% in the plane and +1.2% along its normal", "values": {"electron_barrier_eV": 1.65, "hole_barrier_eV": 0.65, "work_of_separation_J_per_m2": 0.37, "shortest_distance_across_A": 2.49, "interface_dipole_eV": 0.56}, "standard_errors": {}, "definitions": {"electron_barrier_eV": "The substrate's conduction edge less the Fermi level.", "hole_barrier_eV": "The Fermi level less the substrate's valence edge.", "work_of_separation_J_per_m2": "The energy to part the interface into two relaxed slabs, with the film still strained.", "shortest_distance_across_A": "The shortest distance between an atom of the substrate and one of the film.", "interface_dipole_eV": "How far joining raises the film's levels against the substrate's, from where a common vacuum level puts them."}, "search": ["the learned potential PET-MAD, with D3's dispersion, relaxed 64 placings of 4 pairs of endings, and has a work of separation of 0.39 J/m² for this one", "Al₅C₃N ends, before relaxing and in one cell of its face, in AlC, Al at 2.2 Å", "TaS₃ ends, before relaxing and in one cell of its face, in S, S at 0.7 Å, S₂ at 1.3 Å, Ta₂S₂ at 1.8 Å (the cut goes through a plane of S₂, and leaves it partly filled, with S)"], "other_endings": ["in the same DFT with Al₅C₃N ending in AlN, AlC at 2.1 Å, which ranks 0.07 J/m² behind: electron barrier 1.74 eV, hole barrier 0.56 eV, dipole +0.04 eV and work of separation 0.29 J/m², with a bare ionisation energy of 5.27 eV for Al₅C₃N and S–Al nearest across (its joined cell's furthest atom, of S, moved 1.03 Å; less sure, for charge in r²SCAN's own bands)", "in the same DFT with TaS₃ ending in S, S₂ at 1.5 Å, TaS at 1.7 Å (the cut goes through a plane of Ta₂S₂, and leaves it partly filled, with S), which ranks 0.12 J/m² behind: electron barrier 1.67 eV, hole barrier 0.63 eV, dipole +0.99 eV and work of separation 0.29 J/m², with a bare work function of 5.19 eV for TaS₃ and S–Al nearest across (its joined cell's furthest atom, of S, moved 0.90 Å)"], "bonding": "shortest distance across 2.49 Å (S–Al, the film's atom first); contacts within 1.17 times their covalent radii and 0.7 Å of both atoms' shortest: S–Al 3.0 per nm² at 2.49–2.52 Å", "structure": {"cell_A": [[3.322, 0.0, 0.0], [-1.661, 20.14, 0.0], [0.0, 0.0, 50.4]], "symbols": "Al N Al C Al C Al C Al Al N Al C Al C Al C Al Al N Al C Al C Al C Al Al N Al C Al C Al C Al Al N Al C Al C Al C Al Al N Al C Al C Al C Al Al N Al C Al C Al C Al Al N Al C Al C Al C Al Al N Al C Al C Al C Al Al N Al C Al C Al C Al Al N Al C Al C Al C Al Al N Al C Al C Al C Al Al N Al C Al C Al C Al Al N Al C Al C Al C Al S S S S S Ta Ta S S S Ta S S Ta S S S Ta Ta S S S S S S S S S S Ta Ta S S S Ta S S Ta S S S Ta Ta S S S S S", "substrate_atoms": 126, "positions_from_the_learned_potential_A": [[1.66, 0.96, 7.78], [-1.66, 20.14, 7.64], [-1.66, 20.14, 9.67], [1.66, 0.96, 9.99], [1.66, 0.96, 11.9], [0.0, 0.0, 12.89], [-0.0, 1.92, 13.88], [-0.0, 1.92, 15.8], [0.0, 0.0, 16.09], [-0.0, 1.92, 18.08], [0.0, 0.0, 18.08], [0.0, 0.0, 20.07], [-0.0, 1.92, 20.36], [0.0, 1.91, 22.28], [3.32, 0.0, 23.24], [1.66, 0.97, 24.26], [1.65, 0.95, 26.18], [1.65, 20.12, 26.42], [0.0, 3.83, 7.78], [1.66, 2.87, 7.64], [1.66, 2.87, 9.67], [0.0, 3.83, 9.99], [0.0, 3.84, 11.9], [1.66, 2.88, 12.89], [1.66, 4.8, 13.88], [1.66, 4.8, 15.8], [1.66, 2.88, 16.09], [1.66, 4.8, 18.08], [1.66, 2.88, 18.08], [1.66, 2.88, 20.07], [1.66, 4.8, 20.36], [1.66, 4.78, 22.29], [1.66, 2.88, 23.26], [0.0, 3.8, 24.31], [-0.0, 3.82, 26.24], [1.66, 2.85, 26.61], [1.66, 6.71, 7.78], [0.0, 5.75, 7.64], [0.0, 5.75, 9.67], [1.66, 6.71, 9.99], [1.66, 6.71, 11.9], [-0.0, 5.75, 12.89], [-0.0, 7.67, 13.88], [-0.0, 7.67, 15.8], [-0.0, 5.75, 16.09], [-0.0, 7.67, 18.08], [-0.0, 5.75, 18.08], [-0.0, 5.75, 20.07], [-0.0, 7.67, 20.36], [0.0, 7.67, 22.28], [0.0, 5.76, 23.27], [1.66, 6.71, 24.27], [1.66, 6.71, 26.22], [-0.0, 5.74, 26.43], [0.0, 9.59, 7.78], [1.66, 8.63, 7.64], [1.66, 8.63, 9.67], [0.0, 9.59, 9.99], [0.0, 9.59, 11.9], [1.66, 8.63, 12.89], [1.66, 10.55, 13.88], [1.66, 10.55, 15.8], [1.66, 8.63, 16.09], [1.66, 10.55, 18.08], [1.66, 8.63, 18.08], [1.66, 8.63, 20.07], [1.66, 10.55, 20.36], [1.66, 10.56, 22.28], [1.66, 8.63, 23.27], [0.0, 9.6, 24.28], [-0.0, 9.59, 26.22], [1.66, 8.63, 26.46], [1.66, 12.46, 7.78], [0.0, 11.51, 7.64], [0.0, 11.5, 9.67], [1.66, 12.46, 9.99], [1.66, 12.47, 11.9], [-0.0, 11.51, 12.89], [-0.0, 13.43, 13.88], [-0.0, 13.43, 15.8], [-0.0, 11.51, 16.09], [-0.0, 13.43, 18.08], [-0.0, 11.51, 18.08], [-0.0, 11.51, 20.07], [-0.0, 13.43, 20.36], [-0.0, 13.44, 22.28], [-0.0, 11.51, 23.26], [1.66, 12.48, 24.28], [1.66, 12.48, 26.22], [-0.0, 11.52, 26.47], [0.0, 15.34, 7.78], [1.66, 14.38, 7.64], [1.66, 14.38, 9.67], [0.0, 15.34, 9.99], [0.0, 15.35, 11.9], [1.66, 14.39, 12.89], [1.66, 16.3, 13.88], [1.66, 16.3, 15.8], [1.66, 14.39, 16.09], [1.66, 16.3, 18.08], [1.66, 14.39, 18.08], [1.66, 14.39, 20.07], [1.66, 16.3, 20.36], [1.66, 16.3, 22.27], [1.66, 14.39, 23.26], [-0.0, 15.38, 24.27], [-0.0, 15.36, 26.2], [1.66, 14.4, 26.45], [1.66, 18.22, 7.78], [0.0, 17.26, 7.64], [0.0, 17.26, 9.67], [1.66, 18.22, 9.99], [1.66, 18.22, 11.9], [-0.0, 17.26, 12.89], [-0.0, 19.18, 13.88], [-0.0, 19.18, 15.8], [-0.0, 17.26, 16.09], [-0.0, 19.18, 18.08], [-0.0, 17.26, 18.08], [-0.0, 17.26, 20.07], [-0.0, 19.18, 20.36], [-0.0, 19.18, 22.27], [-0.0, 17.26, 23.23], [1.66, 18.21, 24.26], [1.65, 18.22, 26.16], [-0.01, 17.28, 26.55], [0.6, 2.2, 42.76], [0.64, 4.2, 42.1], [-1.23, 17.54, 42.42], [2.11, 14.32, 41.8], [2.22, 0.13, 40.95], [2.28, 2.7, 40.95], [0.45, 16.19, 41.38], [0.82, 6.77, 40.88], [0.96, 9.24, 39.48], [2.07, 15.03, 39.87], [-1.13, 19.51, 39.23], [0.62, 2.06, 39.21], [2.35, 4.63, 39.23], [2.54, 7.38, 39.19], [-0.56, 11.89, 39.05], [0.5, 17.63, 39.3], [0.54, 20.01, 37.52], [1.1, 10.87, 37.49], [0.68, 3.98, 37.5], [0.83, 6.53, 37.49], [-0.54, 12.73, 37.16], [-0.56, 9.17, 36.86], [2.27, 2.46, 36.37], [1.57, 15.64, 36.1], [2.36, 4.44, 35.66], [1.65, 17.62, 35.39], [1.23, 10.94, 34.89], [1.19, 7.38, 34.58], [-0.21, 13.52, 34.37], [-0.08, 16.08, 34.3], [-0.44, 9.24, 34.25], [-1.66, 20.14, 34.11], [0.01, 2.29, 32.21], [1.23, 8.21, 32.68], [1.43, 12.75, 32.69], [1.56, 15.34, 32.62], [-0.05, 17.87, 32.47], [1.66, 0.4, 32.37], [1.7, 4.94, 31.68], [-0.31, 10.92, 32.24], [-0.19, 13.29, 30.85], [0.03, 3.8, 30.17], [1.6, 17.06, 30.75], [1.64, 19.71, 30.7], [1.69, 5.66, 29.74], [1.69, 2.38, 29.14], [-0.09, 15.29, 29.92], [-0.04, 17.65, 29.03]], "relaxed_positions_A": [[1.66, 0.96, 7.78], [-1.66, 20.14, 7.64], [-1.66, 20.14, 9.67], [1.66, 0.96, 9.99], [1.66, 0.96, 11.9], [0.0, 0.0, 12.89], [0.0, 1.92, 13.88], [0.0, 1.92, 15.8], [0.0, 0.0, 16.09], [0.0, 1.92, 18.08], [0.0, 0.0, 18.08], [0.0, 0.0, 20.07], [0.0, 1.92, 20.36], [-0.0, 1.91, 22.28], [3.32, -0.0, 23.25], [1.66, 0.95, 24.26], [1.66, 0.92, 26.18], [1.66, 20.11, 26.44], [0.0, 3.83, 7.78], [1.66, 2.87, 7.64], [1.66, 2.87, 9.67], [0.0, 3.83, 9.99], [0.0, 3.84, 11.9], [1.66, 2.88, 12.89], [1.66, 4.8, 13.88], [1.66, 4.8, 15.8], [1.66, 2.88, 16.09], [1.66, 4.8, 18.08], [1.66, 2.88, 18.08], [1.66, 2.88, 20.07], [1.66, 4.8, 20.36], [1.66, 4.77, 22.3], [1.66, 2.87, 23.29], [0.0, 3.79, 24.33], [0.0, 3.8, 26.28], [1.66, 2.82, 26.67], [1.66, 6.71, 7.78], [0.0, 5.75, 7.64], [0.0, 5.75, 9.67], [1.66, 6.71, 9.99], [1.66, 6.71, 11.9], [0.0, 5.75, 12.89], [0.0, 7.67, 13.88], [0.0, 7.67, 15.8], [0.0, 5.75, 16.09], [0.0, 7.67, 18.08], [0.0, 5.75, 18.08], [0.0, 5.75, 20.07], [0.0, 7.67, 20.36], [0.0, 7.67, 22.29], [0.0, 5.74, 23.3], [1.66, 6.7, 24.28], [1.66, 6.7, 26.23], [0.0, 5.73, 26.46], [0.0, 9.59, 7.78], [1.66, 8.63, 7.64], [1.66, 8.63, 9.67], [0.0, 9.59, 9.99], [0.0, 9.59, 11.9], [1.66, 8.63, 12.89], [1.66, 10.55, 13.88], [1.66, 10.55, 15.8], [1.66, 8.63, 16.09], [1.66, 10.55, 18.08], [1.66, 8.63, 18.08], [1.66, 8.63, 20.07], [1.66, 10.55, 20.36], [1.66, 10.55, 22.28], [1.66, 8.63, 23.29], [-0.0, 9.59, 24.28], [0.0, 9.59, 26.22], [1.66, 8.63, 26.46], [1.66, 12.46, 7.78], [0.0, 11.51, 7.64], [0.0, 11.5, 9.67], [1.66, 12.46, 9.99], [1.66, 12.47, 11.9], [0.0, 11.51, 12.89], [0.0, 13.43, 13.88], [0.0, 13.43, 15.8], [0.0, 11.51, 16.09], [0.0, 13.43, 18.08], [0.0, 11.51, 18.08], [0.0, 11.51, 20.07], [0.0, 13.43, 20.36], [-0.0, 13.43, 22.28], [-0.0, 11.51, 23.28], [1.66, 12.48, 24.28], [1.66, 12.47, 26.22], [-0.0, 11.51, 26.47], [0.0, 15.34, 7.78], [1.66, 14.38, 7.64], [1.66, 14.38, 9.67], [0.0, 15.34, 9.99], [0.0, 15.35, 11.9], [1.66, 14.39, 12.89], [1.66, 16.3, 13.88], [1.66, 16.3, 15.8], [1.66, 14.39, 16.09], [1.66, 16.3, 18.08], [1.66, 14.39, 18.08], [1.66, 14.39, 20.07], [1.66, 16.3, 20.36], [1.66, 16.3, 22.27], [1.66, 14.38, 23.27], [-0.0, 15.36, 24.27], [-0.0, 15.35, 26.2], [1.66, 14.4, 26.46], [1.66, 18.22, 7.78], [0.0, 17.26, 7.64], [0.0, 17.26, 9.67], [1.66, 18.22, 9.99], [1.66, 18.22, 11.9], [0.0, 17.26, 12.89], [0.0, 19.18, 13.88], [0.0, 19.18, 15.8], [0.0, 17.26, 16.09], [0.0, 19.18, 18.08], [0.0, 17.26, 18.08], [0.0, 17.26, 20.07], [0.0, 19.18, 20.36], [-0.0, 19.18, 22.27], [-0.0, 17.25, 23.25], [1.66, 18.21, 24.25], [1.65, 18.2, 26.16], [-0.01, 17.27, 26.54], [0.62, 2.26, 42.73], [0.66, 4.26, 42.07], [-1.21, 17.6, 42.4], [2.13, 14.38, 41.77], [2.24, 0.19, 40.92], [2.3, 2.76, 40.92], [0.46, 16.25, 41.35], [0.84, 6.83, 40.85], [0.98, 9.3, 39.46], [2.09, 15.09, 39.84], [-1.11, 19.58, 39.2], [0.64, 2.12, 39.19], [2.37, 4.69, 39.2], [2.56, 7.44, 39.16], [-0.55, 11.95, 39.02], [0.51, 17.69, 39.27], [0.55, 20.07, 37.49], [1.12, 10.93, 37.46], [0.69, 4.04, 37.47], [0.85, 6.6, 37.47], [-0.52, 12.79, 37.13], [-0.54, 9.23, 36.83], [2.29, 2.52, 36.34], [1.58, 15.7, 36.08], [2.37, 4.5, 35.63], [1.67, 17.68, 35.36], [1.23, 10.98, 34.86], [1.2, 7.39, 34.57], [-0.22, 13.57, 34.36], [-0.07, 16.12, 34.27], [-0.44, 9.26, 34.24], [-1.66, 20.18, 34.03], [0.01, 2.37, 32.16], [1.24, 8.2, 32.67], [1.42, 12.74, 32.69], [1.57, 15.37, 32.59], [-0.05, 17.91, 32.44], [1.66, 0.48, 32.28], [1.69, 5.0, 31.53], [-0.31, 10.91, 32.22], [-0.17, 13.31, 30.87], [0.02, 3.82, 30.06], [1.6, 17.11, 30.73], [1.64, 19.74, 30.65], [1.68, 5.69, 29.58], [1.68, 2.32, 29.14], [-0.08, 15.37, 29.88], [-0.04, 17.69, 29.0]], "largest_force_eV_per_A": 0.041}, "run_times": ["structure search with the learned potential PET-MAD and D3 (174 atoms): 542 s on 16 vCPUs (AMD EPYC).", "r²SCAN+rVV10 potentials and edges of a bulk crystal in our DFT code (18 atoms): 10 s on 16 vCPUs (AMD EPYC).", "HSE06 band edges of a bulk crystal in our DFT code (18 atoms): 8 s on 16 vCPUs (AMD EPYC).", "r²SCAN+rVV10 relaxation of a slab in our DFT code, 7 runs (48 to 174 atoms): 101 to 1,685 s each on 16 vCPUs (Intel Xeon).", "r²SCAN+rVV10 single point of a slab in our DFT code, 7 runs (48 to 174 atoms): 65 to 623 s each on 16 vCPUs (Intel Xeon)."]}